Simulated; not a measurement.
{"title": "Ordered monolayers of R–PO(OH)₂ (R = octyl) on bare Pt(111)", "method": "Plane-wave PAW DFT in VASP 6.6.1, at 0 K with no vibrations. rev-vdW-DF2 relaxed the structures, and r²SCAN+rVV10, optB88-vdW and BEEF-vdW are single points on those. The three vdW-DFs use VASP's recommended PAW datasets at 500 eV, and r²SCAN+rVV10 harder ones at 600 eV. The single points have real-space projectors, a dipole correction and on a metal a finer mesh of k-points than the relaxations. Smearing is Gaussian, of 0.15 eV on a metal and otherwise 0.03, and energies are extrapolated to none. At each density, rigid molecules with extended chains were packed from random starts, the learned potential PET-MAD-S with D3 relaxed and varied the best of those, and DFT relaxed the lowest few. The free molecule is the lowest of up to four conformers, with its chain extended. A second search on the potential began from the lowest arrangements of the heads and their protons that it had found with ethyl tails.", "known_errors": "This kind of calculation missed our marks against measured monolayers, each of which was compared at its measured density, or else at the one with the lowest energy per molecule. For 33 layers the change of work function was off by 0.5 to 0.6 eV (69 to 87%, by the functional), mostly too negative, which is about as poor as guessing one value. Only 8 of those were measured from a clean face, and there rev-vdW-DF2 was off by 0.4 eV (56%). The tilts of 22 were off by 23° (109%), mostly too large. The thicknesses of 13 were off by 18%, and the densities of 18 by 19%, both mostly too small. The energies are unchecked. A second, harder search of 55 random layers found a packing over 0.1 eV lower for 3 of them, by up to 0.3 eV (16%). It moved their changes of work function, which depend strongly on the packing, by about 0.14 eV (12%) on average, and by up to 1.6 eV. Finer k-points moved 16 layers' energies by at most 0.02 eV (0.3% on average). The layer is a perfect crystal with at most three molecules in its cell, on a flat face. So small a cell can space the heads unevenly, which overstates a layer's crowding. A real layer has disordered chains, domains and pinholes, and may rebuild the face, as thiolates do on Cu, Ag and Au by binding adatoms. The search started from the stated form of the head, with acidic protons free to move, so another form may be lower. No barrier to forming the layer, or to its falling apart, was calculated. The energies leave out the entropy that a gas loses on binding, and any solvent, so they don't by themselves say which density forms. ", "face": {"name": "bare Pt(111)", "made": "The slab was cut from the bulk crystal, with 4 atomic layers. The lowest 2 are held at the bulk's places. It keeps the lattice constants of r²SCAN+rVV10, and was relaxed again in each layer's own cell."}, "molecule": {"formula": "C₈H₁₉O₃P", "smiles": "OP(=O)(O)CCCCCCCC", "R": "octyl"}, "equation": "R–PO(OH)₂ → RPO₃H* + ½ H₂", "notation": "* marks what is on the face, and a negative energy is downhill from the clean face and the gas. A tilt is from the face's normal, and the thickness runs from the clean face's highest atom to each molecule's highest, both other than H, and is averaged over the cell's molecules. The change of work function is that of the vacuum level over the face, against that under the slab.", "layers": [{"molecules_per_nm²": 5.0, "area_per_molecule_Å²": 20.0, "molecules_in_the_cell": 1, "k_points": "10×10", "energy_of_the_equation_per_molecule_eV": {"rev-vdW-DF2": -1.39, "r²SCAN+rVV10": -1.66, "optB88-vdW": -1.81, "BEEF-vdW": -0.64}, "energy_per_area_in_rev-vdW-DF2_eV_per_nm²": -6.9, "change_of_work_function_eV": {"rev-vdW-DF2": -2.33, "r²SCAN+rVV10": -2.26, "optB88-vdW": -2.27, "BEEF-vdW": -2.12}, "work_function_of_the_clean_slab_eV": {"rev-vdW-DF2": 5.98, "r²SCAN+rVV10": 5.84, "optB88-vdW": 5.99, "BEEF-vdW": 5.92}, "tilt_of_each_tail_degrees": [33], "thickness_Å": 11.9, "gauche_bonds_within_the_cell's_tails": 0, "each_molecule's_bonds_to_the_face_Å": ["O–Pt 2.14, O–Pt 2.20"], "packings_relaxed_with_the_potential": 221, "DFT's_other_packings_above_it_eV_per_molecule": [0.01, 0.04], "notes_on_the_results": {"doubts": ["One of the face's Pt has moved by 1.0 Å under the layer, and the values include that change of the face."]}}, {"molecules_per_nm²": 4.28, "area_per_molecule_Å²": 23.4, "molecules_in_the_cell": 2, "k_points": "4×9", "energy_of_the_equation_per_molecule_eV": {"rev-vdW-DF2": -1.38, "r²SCAN+rVV10": -1.64, "optB88-vdW": -1.79, "BEEF-vdW": -0.74}, "energy_per_area_in_rev-vdW-DF2_eV_per_nm²": -5.9, "change_of_work_function_eV": {"rev-vdW-DF2": -2.25, "r²SCAN+rVV10": -2.18, "optB88-vdW": -2.2, "BEEF-vdW": -2.04}, "work_function_of_the_clean_slab_eV": {"rev-vdW-DF2": 5.99, "r²SCAN+rVV10": 5.84, "optB88-vdW": 6.0, "BEEF-vdW": 5.92}, "tilt_of_each_tail_degrees": [46, 41], "thickness_Å": 10.7, "gauche_bonds_within_the_cell's_tails": 0, "each_molecule's_bonds_to_the_face_Å": ["O–Pt 2.15, O–Pt 2.16", "O–Pt 2.20, O–Pt 2.28"], "packings_relaxed_with_the_potential": 236, "DFT's_other_packings_above_it_eV_per_molecule": [0.05, 0.19, 0.2], "notes_on_the_results": {"doubts": ["One of the face's Pt has moved by 0.9 Å under the layer, and the values include that change of the face."]}}, {"molecules_per_nm²": 3.75, "area_per_molecule_Å²": 26.7, "molecules_in_the_cell": 1, "k_points": "8×9", "energy_of_the_equation_per_molecule_eV": {"rev-vdW-DF2": -1.44, "r²SCAN+rVV10": -1.67, "optB88-vdW": -1.83, "BEEF-vdW": -0.83}, "energy_per_area_in_rev-vdW-DF2_eV_per_nm²": -5.4, "change_of_work_function_eV": {"rev-vdW-DF2": -1.8, "r²SCAN+rVV10": -1.76, "optB88-vdW": -1.76, "BEEF-vdW": -1.62}, "work_function_of_the_clean_slab_eV": {"rev-vdW-DF2": 5.99, "r²SCAN+rVV10": 5.84, "optB88-vdW": 6.0, "BEEF-vdW": 5.92}, "tilt_of_each_tail_degrees": [52], "thickness_Å": 9.7, "gauche_bonds_within_the_cell's_tails": 0, "each_molecule's_bonds_to_the_face_Å": ["O–Pt 2.14, O–Pt 2.21"], "packings_relaxed_with_the_potential": 238, "DFT's_other_packings_above_it_eV_per_molecule": [0.07]}], "between_the_densities": {"molecules_per_nm²_with_the_lowest_energy_per_molecule": {"rev-vdW-DF2": 3.75, "r²SCAN+rVV10": 3.75, "optB88-vdW": 3.75, "BEEF-vdW": 3.75}, "one_density_is_within_0.05_eV_of_the_lowest_in_every_method": true, "energy_of_each_added_molecule_eV": {"from 3.75 to 4.28 per nm²": {"rev-vdW-DF2": -0.9, "r²SCAN+rVV10": -1.4, "optB88-vdW": -1.5, "BEEF-vdW": -0.1}, "from 4.28 to 5.00 per nm²": {"rev-vdW-DF2": -1.4, "r²SCAN+rVV10": -1.8, "optB88-vdW": -2.0, "BEEF-vdW": 0.0}}, "note": "An added molecule's energy is a small difference between two layers, which magnifies their errors several times."}, "structure_of_one_layer": {"molecules_per_nm²": 5.0, "cell_Å": [[-4.163, 2.404, 0.0], [0.0, -4.807, 0.0], [0.0, 0.0, 42.0]], "atoms_Å": ["Pt -1.39 -0.80 1.00 held", "Pt 0.00 -1.60 3.27 held", "Pt -2.79 0.36 5.56", "Pt -1.39 0.19 7.86", "Pt -2.78 1.60 1.00 held", "Pt -1.39 0.80 3.27 held", "Pt -4.15 2.77 5.56", "Pt -2.77 -2.21 7.93", "Pt 0.00 -3.21 1.00 held", "Pt -2.78 -1.60 3.27 held", "Pt -1.39 -2.04 5.61", "Pt -4.17 0.20 7.94", "O 1.20 0.16 10.07", "P 1.12 -1.22 10.73", "O 0.09 -2.20 10.14", "O 2.59 -1.86 10.72", "C 0.69 -0.97 12.46", "C 1.68 -0.06 13.20", "C 1.21 0.32 14.60", "C 2.18 1.22 15.35", "C 1.69 1.60 16.75", "C 2.65 2.49 17.53", "C 2.13 2.86 18.92", "C 3.10 3.72 19.72", "H 3.30 -1.17 10.55", "H 0.63 -1.96 12.95", "H -0.32 -0.54 12.46", "H 1.83 0.86 12.60", "H 2.66 -0.55 13.25", "H 1.03 -0.61 15.19", "H 0.22 0.82 14.53", "H 2.36 2.14 14.76", "H 3.16 0.72 15.43", "H 0.71 2.11 16.67", "H 1.50 0.68 17.33", "H 3.63 1.98 17.62", "H 2.85 3.41 16.95", "H 1.91 1.93 19.48", "H 1.17 3.39 18.82", "H 2.69 3.99 20.70", "H 3.34 4.65 19.18", "H 4.05 3.19 19.89"]}, "run_times": ["rev-vdW-DF2 relaxation of a molecule in VASP, with the learned potential PET-MAD-S choosing the steps, 4 runs (31 atoms): 406 to 775 s each on 32 vCPUs (AMD EPYC).", "single points of a molecule in VASP, in rev-vdW-DF2, optB88-vdW, BEEF-vdW (31 atoms): 419 s on 32 vCPUs (AMD EPYC).", "single points of a molecule in VASP, in r²SCAN+rVV10 (31 atoms): 472 s on 32 vCPUs (AMD EPYC).", "rev-vdW-DF2 relaxation of a molecule in VASP, with the learned potential PET-MAD-S choosing the steps (2 atoms): 160 s on 8 vCPUs (AMD EPYC).", "single points of a molecule in VASP, in rev-vdW-DF2, optB88-vdW, BEEF-vdW (2 atoms): 206 s on 8 vCPUs (AMD EPYC).", "single points of a molecule in VASP, in r²SCAN+rVV10 (2 atoms): 183 s on 8 vCPUs (AMD EPYC).", "search over packings with the learned potential PET-MAD-S and D3, 12 runs (24 to 46 atoms): 118 to 403 s each on 16 vCPUs (AMD EPYC, Intel Xeon).", "rev-vdW-DF2 relaxation in VASP, with the learned potential PET-MAD-S choosing the steps, 14 runs (12 to 46 atoms): 935 to 3,569 s each on 16 vCPUs (AMD EPYC, Intel Xeon).", "single points in VASP, in rev-vdW-DF2, optB88-vdW, BEEF-vdW, 6 runs (12 to 46 atoms): 1,548 to 3,482 s each on 16 vCPUs (AMD EPYC, Intel Xeon).", "single points in VASP, in r²SCAN+rVV10, 6 runs (12 to 88 atoms): 1,917 to 6,415 s each on 32 vCPUs (AMD EPYC, Intel Xeon).", "single points in VASP, in rev-vdW-DF2, with spin, 2 runs (42 to 46 atoms): 753 to 1,364 s each on 16 vCPUs (AMD EPYC, Intel Xeon).", "search over packings with the learned potential PET-MAD-S and D3, 6 runs (52 to 88 atoms): 319 to 701 s each on 32 vCPUs (AMD EPYC, Intel Xeon).", "rev-vdW-DF2 relaxation in VASP, with the learned potential PET-MAD-S choosing the steps, 4 runs (88 atoms): 2,561 to 3,942 s each on 32 vCPUs (AMD EPYC, Intel Xeon).", "single points in VASP, in rev-vdW-DF2, optB88-vdW, BEEF-vdW, 2 runs (88 atoms): 3,404 to 4,554 s each on 32 vCPUs (AMD EPYC, Intel Xeon).", "single points in VASP, in rev-vdW-DF2, with spin (88 atoms): 1,718 s on 32 vCPUs (AMD EPYC)."]}